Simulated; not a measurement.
{"formula": "Ba2Pd(OH)6", "space_group": "P2_1/c", "property": "effective masses", "method": {"name": "r²SCAN without spin–orbit coupling or phonons, as the bare bands' conductivity masses, averaged over each edge's carriers at 300 K", "program": "The DFT code and BoltzTraP2 26.3.1"}, "notes": ["A carrier's mass is the harmonic mean over directions.", "The distance to the next band is the least at one k-point, among the states within 0.1 eV of the edge.", "A density-of-states mass gives the effective density of states at 300 K, and can lie under the conductivity mass where a band isn't parabolic.", "Coordinates of k are in the reciprocal axes of the conventional cell.", "The remaining notes are on the crystal's structure and ground state.", "In our tests on compounds of Rh, Ir, Pd, Pt or Au with oxygen or a halogen, the gap in r²SCAN was typically 30 to 50% narrower than HSE06's, which may itself be too wide."], "caution": "Some of these results are doubtful; see the notes after them.", "values": {"electron_mass_mₑ": 6.4, "electron_masses_by_direction_mₑ": {"at 16° from c": 3.3, "along b": 8.9, "at 16° from the normal to the bc plane": 17}, "electron_density_of_states_mass_mₑ": 9.7, "effective_density_of_conduction_states_at_300_K_per_cm3": 7.6e+20, "conduction_bottom_at": "near k = (0, 0.25, 0)", "distance_to_the_next_conduction_band_eV": 0.0, "hole_mass_mₑ": 27, "hole_masses_by_direction_mₑ": {"at 4° from a": 20, "along b": 29, "at 4° from the normal to the ab plane": 39}, "hole_density_of_states_mass_mₑ": 24, "effective_density_of_valence_states_at_300_K_per_cm3": 3e+21, "valence_top_at": "zone-boundary point k = (0.5, 0, 0)", "distance_to_the_next_valence_band_eV": 0.0}, "structure": {"cell": {"a": 6.047, "b": 6.647, "c": 9.95, "beta": 123.28}, "sites": [["Ba", "4e", 0.2942, 0.072, 0.752], ["Pd", "2a", 0, 0, 0], ["O", "4e", 0.1369, 0.0359, 0.2362], ["O", "4e", 0.1763, 0.7263, 0.0384], ["O", "4e", 0.5082, 0.7381, 0.931], ["H", "4e", 0.2639, 0.5731, 0.7988], ["H", "4e", 0.2714, 0.7288, 0.9836], ["H", "4e", 0.3655, 0.1495, 0.4842]], "relaxed_in": "r²SCAN", "starting_structure": "a guess, made by putting other elements into another crystal's structure, and relaxing or resizing it with learned potentials"}, "ground_state": {"method": "r²SCAN", "program": "dft", "energy_above_hull_meV_per_atom": 0, "magnetic_order": "none"}, "notes_on_the_results": {"on_the_method": {"known_error": "We have no test on bands as narrow as its electrons' and holes', whose masses depend strongly on the functional, and whose real carriers often hop as small polarons."}}, "run_times": {"this_property": ["r²SCAN single point with band energies, 5 runs (30 atoms, 36 k-points): from 12 s (bands at 53 k-points) to 30 s (bands at 320 k-points) on 16 vCPUs, summing to 98 s.", "BoltzTraP2, band interpolation and Boltzmann transport (30 atoms, 8 bands, 526 irreducible k-points): 6 s on 4 vCPUs (Intel Xeon).", "Together these used 27 vCPU-minutes."]}}